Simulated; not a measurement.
{"property": "nucleation of a metal on a surface: a small cluster, flat against heaped", "metal": "Re", "atoms": 3, "substrate": "bare TiC(100)", "series": ["Re clusters on bare TiC(100), by the number of atoms", "Clusters of 3 atoms on bare TiC(100), by the metal", "Clusters of 3 Re atoms, by the substrate"], "slab": "The slab was cut from the bulk crystal, with 4 atomic layers. The lowest 2 are held at the bulk's places. Its cell has 104 atoms. ", "method": "Plane-wave PAW DFT, with a dipole correction, a 3×3 k-mesh and 0.15 eV of Gaussian smearing, from which the energies are extrapolated to none. r²SCAN+rVV10 (cutoff 450 eV) chose the structures. RPBE (420 eV) and PBEsol (420 eV) relaxed those again wherever they give a value, with no wider search. All are on r²SCAN+rVV10's lattice. In the DFT code each final energy had a search for lower electronic states with collinear spins, which doesn't try every magnetic order. There is no spin–orbit, zero-point or thermal term, and no vibrations were calculated. The free atom is in each method's lowest state, which needn't be the real atom's.", "search": "The learned potentials PET-MAD-S v1.6.0 and PET-OMat-S v1.0.0 (with D3) and a third one relaxed 370 random, grown and altered starts, and any that split or came within 4.3 Å of its periodic image was dropped. r²SCAN+rVV10 at 450 eV on a 2×2 k-mesh shifted off Γ began to relax 16 of their low structures, and went on with 5, of which 3 had the full settings. A potential also chose some of the relaxations' steps, but every structure here ends on DFT's own forces (at most 0.06 eV/Å, or 0.08 in the other relaxed methods).", "definitions": "A cluster is heaped if an atom sits on top of others, or stands over 1.2 Å above one and clearly further from the slab, so an upright one counts. Any other is called flat, and can be tilted, puckered or even three-dimensional. Either may be a saddle. One under which a bond of the slab has parted counts apart, as reacted. Reactions, alloying and defects weren't searched for. But for their difference, the energies are of the lower of flat and heaped, and a positive binding is a gain.", "known_errors": "This method missed our own marks against measurements. In r²SCAN+rVV10, dimers' binding on metals had a median error of 47% (0.09 eV; always guessing the measured median gives 34%), too strong in 6 of 14, with the right sign in 10 of 11 changes over 0.1 eV. Lone atoms' binding, nearly all on metals, had a median error of 26% (0.53 eV; always guessing the measured median gives 15%), too strong in 21 of 26, with the right sign in 48 of 62 changes over 0.1 eV. Whether the flat cluster of six is the lower gave the observed wetting in 50 of 59 pairs, and wrongly said 'wets' in 9 and 'does not wet' in 0, while guessing that metals alone are wetted gets 50. No nitride, silica or passivated face was among these. A search of twice the effort from another seed, on 25 random pairs of this sort, ended over 0.1 eV lower for 8 of 129 structures and as much higher for 1 (by at most 1.2 eV, or 11% of that one's binding against free atoms). It found 6 forms that the first hadn't, and missed 3. With a denser mesh (and a metal one layer thicker) or a wider sheet, the binding per atom of 12 clusters of four against free atoms moved by at most 0.09 eV (2%). Heaped less flat moved by at most 0.11 eV (10% of its mean size), but for one case whose new search missed the lowest heap, by 2.0 eV.", "energies_eV": {"heaped less flat, for the whole cluster (positive if flat is lower)": {"r²SCAN+rVV10": 2.46, "RPBE": 1.97, "PBEsol": 2.39}, "binding per atom, against lone adatoms": {"r²SCAN+rVV10": 0.75, "RPBE": 0.73, "PBEsol": 0.77}, "binding of the last atom, against a lone adatom": {"r²SCAN+rVV10": 1.61, "RPBE": 1.41, "PBEsol": 1.63}, "energy per atom over the bulk metal": {"r²SCAN+rVV10": 2.58, "RPBE": 2.33, "PBEsol": 2.5}, "binding per atom, against free atoms": {"r²SCAN+rVV10": 5.38, "RPBE": 4.71, "PBEsol": 6.29}}, "agreement_on_the_sign": {"heaped less flat, for the whole cluster (positive if flat is lower)": "all 3 methods agree", "binding per atom, against lone adatoms": "all 3 methods agree"}, "reacted_over_the_lowest_intact_in_r²SCAN+rVV10_eV": -0.03, "structures_in_r²SCAN+rVV10": {"surface_cell_ang": [[11.02, 0.0], [0.0, 11.02]], "flat": {"shape": "planar", "raised_atoms": 0, "distances_between_neighbours_ang": [2.3, 2.3, 3.05], "each_atom's_nearest_in_the_slab_ang": ["C 1.91", "C 1.91", "C 1.93"], "heights_over_the_clean_slab's_highest_atom_but_H_ang": [1.94, 1.94, 1.87], "largest_move_of_a_slab_atom_but_H_ang": 0.16, "bader_charge_e": 0.3, "atoms'_Hirshfeld_moments_muB": [0.2, 0.2, 0.6], "moment_of_the_cell_muB": 1.1, "work_function_eV": 4.13, "binding_within_the_cluster_lifted_off_and_frozen_eV": 6.32, "binding_of_that_frozen_cluster_to_the_slab_eV": 9.82, "distance_to_its_periodic_image_ang": 8.0, "atoms_from_its_middle_ang": ["Re 1.61 -0.26 0.02", "Re -1.39 -0.86 0.02", "Re -0.22 1.12 -0.05"], "nearest_slab_atoms_ang": ["C 2.30 -0.32 -1.76", "C -1.99 -1.18 -1.76", "C -0.29 1.47 -1.94", "Ti 0.17 -0.86 -2.03", "Ti -2.48 1.01 -1.98", "Ti 1.90 1.88 -1.98", "Ti -0.71 3.57 -2.05", "Ti -1.54 -3.37 -2.02", "Ti 2.73 -2.52 -2.02"]}, "heaped": {"shape": "planar", "raised_atoms": 1, "distances_between_neighbours_ang": [2.29, 2.29, 2.76], "each_atom's_nearest_in_the_slab_ang": ["C 2.04, C 2.05", "C 2.04, C 2.05", "Ti 3.78"], "heights_over_the_clean_slab's_highest_atom_but_H_ang": [1.69, 1.69, 3.52], "largest_move_of_a_slab_atom_but_H_ang": 0.3, "bader_charge_e": 0.76, "atoms'_Hirshfeld_moments_muB": [0.0, 0.0, 0.1], "moment_of_the_cell_muB": 0.1, "work_function_eV": 4.13, "binding_within_the_cluster_lifted_off_and_frozen_eV": 6.32, "binding_of_that_frozen_cluster_to_the_slab_eV": 7.35, "distance_to_its_periodic_image_ang": 8.9, "atoms_from_its_middle_ang": ["Re -0.76 -1.15 -0.61", "Re 0.77 1.14 -0.61", "Re -0.01 0.01 1.22"], "nearest_slab_atoms_ang": ["C -0.36 2.11 -2.01", "C -2.10 -0.50 -2.01", "C 0.38 -2.13 -2.01", "C 2.11 0.49 -2.01", "Ti 0.01 -0.01 -2.56", "Ti -1.79 -2.71 -2.45", "Ti 1.81 2.70 -2.45"]}, "reacted": {"shape": "planar", "distances_between_neighbours_ang": [2.41, 2.42, 2.97], "each_atom's_nearest_in_the_slab_ang": ["C 2.00", "C 1.92, C 2.05", "C 1.92, C 2.05"], "heights_over_the_clean_slab's_highest_atom_but_H_ang": [1.97, 1.85, 1.85], "slab_bonds_parted": {"C–Ti": 3}, "largest_move_of_a_slab_atom_but_H_ang": 1.48, "bader_charge_e": 0.94, "atoms'_Hirshfeld_moments_muB": [1.2, 0.5, 0.5], "moment_of_the_cell_muB": 2.3, "work_function_eV": 4.46, "distance_to_its_periodic_image_ang": 8.6, "atoms_from_its_middle_ang": ["Re 0.70 1.05 0.08", "Re -1.59 0.30 -0.04", "Re 0.88 -1.35 -0.04"], "nearest_slab_atoms_ang": ["C -0.94 -1.40 -0.64", "C 1.19 1.78 -1.72", "C -2.92 0.88 -1.48", "C 1.94 -2.36 -1.49", "Ti -0.95 1.63 -2.03", "Ti 1.89 -0.24 -2.02", "Ti -0.19 -3.03 -1.96", "Ti -2.74 -1.34 -1.95"]}}, "lone_adatom": {"binding_against_the_free_atom_eV": {"r²SCAN+rVV10": 4.63, "RPBE": 3.98, "PBEsol": 5.51}, "in_r²SCAN+rVV10": {"each_atom's_nearest_in_the_slab_ang": ["C 1.89, C 1.89"], "heights_over_the_clean_slab's_highest_atom_but_H_ang": [1.54], "largest_move_of_a_slab_atom_but_H_ang": 0.36, "bader_charge_e": 0.38, "atoms'_Hirshfeld_moments_muB": [0.0], "moment_of_the_cell_muB": 0.0, "work_function_eV": 3.92}}, "free_atom's_unpaired_electrons": {"r²SCAN+rVV10": 5.0, "RPBE": 5.0, "PBEsol": 5.0}, "bulk_metal_cohesive_energy_eV": {"r²SCAN+rVV10": 7.96, "RPBE": 7.04, "PBEsol": 8.79}, "clean_slab_in_r²SCAN+rVV10": {"work_function_eV": 4.5}, "other_runs": "Those of the lone adatom, the clean slab and the other references are in this pair's record of two atoms, and each smaller cluster's in its own.", "run_times": ["relaxations with a learned potential, and not DFT, 3 runs (107 atoms): 1 to 14 s each on one shared H100.", "search for a cluster's structures on the learned potential PET-MAD-S v1.6.0 (107 atoms): 762 s on 8 vCPUs (AMD EPYC).", "search for a cluster's structures on the learned potential PET-OMat-S v1.0.0 (107 atoms): 349 s on 8 vCPUs (AMD EPYC).", "r²SCAN+rVV10 points of a first look at a cluster, in the DFT code, 7 runs (107 atoms): 14 to 18 s each on one H100.", "r²SCAN+rVV10 points of a first look at a cluster (first steps chosen on PET-MAD-S v1.6.0, corrected to them), in the DFT code, 6 runs (107 atoms): 23 to 30 s each on one H100.", "r²SCAN+rVV10 points of a first look at a cluster (first steps chosen on PET-OMat-S v1.0.0, corrected to them), in the DFT code, 3 runs (107 atoms): 23 to 26 s each on one H100.", "r²SCAN+rVV10 points that relax a cluster (first steps chosen on PET-MAD-S v1.6.0, corrected to them), in the DFT code, 3 runs (107 atoms): 29 to 54 s each on one H100.", "r²SCAN+rVV10 points that relax a cluster (first steps chosen on PET-OMat-S v1.0.0, corrected to them), in the DFT code (107 atoms): 24 s on one H100.", "r²SCAN+rVV10 points that relax a cluster, with the search for lower states (first steps chosen on PET-MAD-S v1.6.0, corrected to them), in the DFT code, 3 runs (107 atoms): 74 to 98 s each on one H100.", "RPBE points that relax a cluster, with the search for lower states (first steps chosen on PET-MAD-S v1.6.0, corrected to them), in the DFT code, 2 runs (107 atoms): 38 to 49 s each on one H100.", "PBEsol points that relax a cluster, with the search for lower states (first steps chosen on PET-MAD-S v1.6.0, corrected to them), in the DFT code, 2 runs (107 atoms): 38 to 61 s each on one H100.", "r²SCAN+rVV10 single points of a cluster lifted off its slab, with the search for lower states, in the DFT code, 2 runs (3 atoms): 13 to 26 s each on one H100."]}